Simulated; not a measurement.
{"series": "Adsorption of CoCp(CO)2 on NHx-ended nitrides", "what_changes": "the nitride", "about": "These values are gathered from the members' own records, and the series may have further members that aren't given here. A pair of members is compared in the methods that have both. The methods disagree on it if two put it in opposite orders, each by more than any stated margin, and it's otherwise too close to tell if one is within that margin. Signs are counted likewise. A percentage is null where the mean size is within the margin. Agreement between methods doesn't show that they're right.", "quantities": [{"quantity": "adsorption energy, in eV", "methods_and_checks": ["Plane-wave PAW DFT, with one adsorbate in a periodic slab's cell. A learned potential proposed the poses, r²SCAN+rVV10 relaxed the best, and the other functionals took its lowest structure, which they relaxed again on metals and left as it was elsewhere, so another form may be lower in them. Each value is for the lowest structure found in which the adsorbate stays whole, counted from the clean slab and the free adsorbate, and is negative for binding. A member that reacted in every start, or in effect in its lowest structure, is missing. Reactions weren't searched for and no barrier was calculated, so a member with no remark on a lower product may be only metastable too. Members can also differ in their cell, as each one's coverage shows, and unlike surfaces in their slab's thickness and in how fully they're ended."], "members": [{"member": "AlN(0001), with NH₂ on three in four of the top Al atoms and NH₃ on the rest", "note": "1.0 per nm²; no bond to the surface; its class is unchecked against measurements", "r²SCAN+rVV10": -0.61, "rev-vdW-DF2": -0.51, "RPBE-D3": -0.58, "HSE06-D3": -0.6, "ωB97M-V": -0.63}, {"member": "β-Si₃N₄(0001) with 6.0 NH₂ and 6.0 NH per nm²", "note": "0.7 per nm²; no bond to the surface; its class is unchecked against measurements", "r²SCAN+rVV10": -0.57, "rev-vdW-DF2": -0.47, "RPBE-D3": -0.58, "HSE06-D3": -0.58, "ωB97M-V": -0.57}, {"member": "TiN(111), with a full layer of NH in the places of the next N", "note": "1.1 per nm²; no bond to the surface; its class is unchecked against measurements", "r²SCAN+rVV10": -0.65, "rev-vdW-DF2": -0.54, "vdW-DF2": -0.57}, {"member": "GaN(0001), with NH₂ on three in four of the top Ga atoms and NH₃ on the rest", "note": "1.0 per nm²; no bond to the surface; its class is unchecked against measurements", "r²SCAN+rVV10": -0.63, "rev-vdW-DF2": -0.5, "RPBE-D3": -0.57, "HSE06-D3": -0.61, "ωB97M-V": -0.64}], "agreement": {"margin": 0.05, "all methods": {"on_each_member's_sign": {"agree": 4, "disagree": 0}, "on_each_pair's_order": {"agree": 1, "disagree": 0, "too_close_to_tell": 5}}, "rev-vdW-DF2 against r²SCAN+rVV10": {"on_each_member's_sign": {"agree": 4, "disagree": 0}, "on_each_pair's_order": {"agree": 1, "disagree": 0, "too_close_to_tell": 5}, "mean_difference": 0.11, "mean_absolute_difference_as_percent_of_the_mean_size": 17.9, "mean_absolute_difference_in_changes_between_members_as_percent_of_their_mean_size": null}, "RPBE-D3 against r²SCAN+rVV10": {"on_each_member's_sign": {"agree": 3, "disagree": 0}, "on_each_pair's_order": {"agree": 0, "disagree": 0, "too_close_to_tell": 3}, "mean_difference": 0.0267, "mean_absolute_difference_as_percent_of_the_mean_size": 5.5, "mean_absolute_difference_in_changes_between_members_as_percent_of_their_mean_size": null}, "HSE06-D3 against r²SCAN+rVV10": {"on_each_member's_sign": {"agree": 3, "disagree": 0}, "on_each_pair's_order": {"agree": 0, "disagree": 0, "too_close_to_tell": 3}, "mean_difference": 0.00667, "mean_absolute_difference_as_percent_of_the_mean_size": 2.2, "mean_absolute_difference_in_changes_between_members_as_percent_of_their_mean_size": null}, "ωB97M-V against r²SCAN+rVV10": {"on_each_member's_sign": {"agree": 3, "disagree": 0}, "on_each_pair's_order": {"agree": 1, "disagree": 0, "too_close_to_tell": 2}, "mean_difference": -0.01, "mean_absolute_difference_as_percent_of_the_mean_size": 1.7, "mean_absolute_difference_in_changes_between_members_as_percent_of_their_mean_size": null}}}]}